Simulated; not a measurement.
{"material": "I4/mmm NbPd₃(112) on Pnma GdAlO₃(001)", "family": "metals on semiconductors and insulators", "design": {"substrate": "GdAlO3", "film": "NbPd3", "fit": 1}, "method": "One abrupt interface between two stoichiometric slabs in vacuum, at 0 K, with the film strained to the substrate. Indices are on the axes of each space group's standard setting. Each crystal was relaxed beforehand in r²SCAN+rVV10 in VASP. The learned potential PET-MAD ranked its faces and endings, and with D3 chose the arrangement, and but for magnetic metals and some other magnets set the film's thinning and inner displacements and each slab's far face, which DFT holds as they are. r²SCAN+rVV10 in our DFT code (PAW, 480 eV, dipole correction) relaxed up to 6 Å on each side of the interface, and the same atoms of each slab alone, for up to three pairs of endings. The values are those of the pair with the highest work of separation less the cost of its two cuts, which is the potential's less what the bare slabs gain in DFT. Band edges are those of the unstrained bulk crystals in HSE06, plus any spin–orbit shift from r²SCAN in VASP, lined up by the atoms' potentials in each slab's middle, and followed to the interface along any field there.", "check_against_measurements": {"summary": "The barriers were compared with published measurements on 249 pairs, whatever face was measured and with a pair's two barriers related by its measured gap, and were 0.45 eV off for electrons and 0.53 for holes (root mean square), with the largest misses on wide gaps. Their differences between two substrates under one metal beat predicting none, though for electrons only narrowly without the gaps of over 5 eV, but those between two metals on one substrate didn't: they were 0.44 eV off against 0.38, though 70% of those measured at 0.2 eV or more had the right sign. The works were compared with those of 62 pairs, mostly from liquid drops on ceramics or glass and then raised by 28% (the median by which the solid metals' calculated surface energies exceed their liquids' measured surface tensions), and were 0.76 J/m² too high on average, most of all on nitrides, SiC and diamond, and their differences were worse than predicting none (1.04 against 0.54 J/m²). The dipole is unchecked. Where two metals' barriers were calculated to differ by 0.65 eV or more, the measured difference was typically a third of that, so a ranking of metals is the calculation's, and may not hold in real contacts. The 25 electron barriers that were calculated at 0.6 eV or less, with 1.5 eV or more for holes, were 0.5 eV too low on average. About a fifth of the library was added after this comparison: most of its magnets, ordered alloys and semimetals, every crystal of over 24 atoms, and those with Pr, Nd or a noble gas. Eleven electron barriers with those metals, seven of them Cr's, were then 0.77 eV off, or 0.43 without Cr on BN, which was 2.2 eV too low. Three more were stopped unfinished.", "properties": {"electron barrier": {"bar": "missed, with an error in a change of substrate of 0.63 eV, against a bar of 0.40 and 1.31 for predicting no change", "least_change_taken_as_resolved": "0.65 eV"}, "hole barrier": {"bar": "missed, with an error in a change of substrate of 0.80 eV, against a bar of 0.40 and 1.71 for predicting no change", "least_change_taken_as_resolved": "0.8 eV"}}, "failed": {"a barrier's change between two metals on one substrate": "an error of 0.44 eV, against a bar of 0.40 and 0.38 for predicting no change", "work of separation": "an error in a change of 1.04 J/m², against a bar of 0.45 and 0.54 for predicting no change"}}, "known_limit": "Against measurements of liquid metals on crystals with a gap, this method's works of separation did worse than predicting no change. They are those of ideal, clean faces, and can be many times the measured ones, above all on diamond, SiC and nitrides. Where our DFT code holds a lanthanide's 4f shell in the core, it uses pslibrary's PAW files with an added f projector. That projector was set by agreement with VASP, so a repeat in VASP isn't wholly independent.", "warnings": ["The 4f electrons of Gd are held in the core, as for a trivalent atom, by pslibrary's PAW files with an added f projector that was set by agreement with VASP.", "Nothing tests how far the two crystals would react in time, or whether this interface could be grown. Other faces, endings or oxygen contents can give very different values."], "caution": "Some of these results are doubtful; see the notes after them.", "substrate": {"formula": "GdAlO3", "space_group": "Pnma", "lattice_lengths_A": [5.278, 7.403, 5.214], "face": "(001)", "cells_in_the_ending": 1, "outer_planes_before_relaxing": "O₂, O at 0.7 Å, Gd₂Al₂ at 1.1 Å, O at 1.5 Å", "on_the_relaxed_bare_face": "each element's outermost atom lies at a depth of 0.0 Å for O, 0.8 Å for Gd and 1.0 Å for Al", "hse06_gap_eV": 6.84, "r2scan_rvv10_gap_without_spin_orbit_coupling_eV": 5.81, "spin_orbit_coupling_included": true, "bare_ionisation_energy_eV": 7.66, "bare_electron_affinity_eV": 0.83}, "film": {"formula": "NbPd3", "space_group": "I4/mmm", "lattice_lengths_A": [3.896, 3.896, 7.995], "face": "(112)", "cells_in_the_ending": 1, "outer_planes_before_relaxing": "NbPd₃, NbPd₃ at 2.3 Å", "on_the_relaxed_bare_face": "each element's outermost atom lies at a depth of 0.0 Å for Pd and 0.3 Å for Nb", "note": "The lattice lengths are the unstrained crystal's, and the bare levels the strained film's.", "bare_work_function_eV": 4.97}, "fit": "3 cells of NbPd₃(112) on 2 of GdAlO₃(001), with [1-10] along [100], in 78.1 Å² and 212 atoms; the film is strained by +1.7% and −4.2% in the plane and +1.1% along its normal", "values": {"electron_barrier_eV": 2.81, "hole_barrier_eV": 4.03, "work_of_separation_J_per_m2": 2.01, "shortest_distance_across_A": 1.98, "interface_dipole_eV": 1.34}, "standard_errors": {}, "definitions": {"electron_barrier_eV": "The substrate's conduction edge less the Fermi level.", "hole_barrier_eV": "The Fermi level less the substrate's valence edge.", "work_of_separation_J_per_m2": "The energy to part the interface into two relaxed slabs, with the film still strained.", "shortest_distance_across_A": "The shortest distance between an atom of the substrate and one of the film.", "interface_dipole_eV": "How far joining raises the film's levels against the substrate's, from where a common vacuum level puts them."}, "search": ["the learned potential PET-MAD, with D3's dispersion, relaxed 30 placings of 2 pairs of endings, and has a work of separation of 2.10 J/m² for this one", "GdAlO₃ ends, before relaxing and in one cell of its face, in O₂, O at 0.7 Å, Gd₂Al₂ at 1.1 Å, O at 1.5 Å", "NbPd₃ ends, before relaxing and in one cell of its face, in NbPd₃, NbPd₃ at 2.3 Å", "the potential has no spin, and was given Y in place of Gd"], "other_endings": ["in the same DFT with GdAlO₃ ending in O, O at 0.4 Å, O at 1.1 Å, Gd₂Al₂ at 1.5 Å (the cut goes through a plane of O₂, and leaves it partly filled, with O), which ranks 0.25 J/m² behind: electron barrier 2.70 eV, hole barrier 4.14 eV, dipole +1.24 eV and work of separation 1.90 J/m², with a bare ionisation energy of 7.87 eV for GdAlO₃ and Nb–O nearest across (its joined cell's furthest atom, of O, moved 2.74 Å; less sure, for a rearranged joined cell and a rearranged bare slab)"], "bonding": "shortest distance across 1.98 Å (Nb–O, the film's atom first); contacts within 1.17 times their covalent radii and 0.7 Å of both atoms' shortest: Nb–O 5.1 per nm² at 1.98–2.33 Å, Pd–O 2.6 per nm² at 2.19–2.32 Å, Pd–Gd 5.1 per nm² at 2.78–3.18 Å, Pd–Al 1.3 per nm² at 3.01 Å", "structure": {"cell_A": [[5.278, 0.0, 0.0], [0.0, 14.805, 0.0], [0.0, 0.0, 44.8]], "symbols": "O O O Gd Al Al Gd O O O O O O Gd Al Al Gd O O O O O O Gd Al Al Gd O O O O O O Gd Al Al Gd O O O O O O Gd Al Al Gd O O O O O O Gd Al Al Gd O O O O O O Gd Al Al Gd O O O O O O Gd Al Al Gd O O O O O O Gd Al Al Gd O O O O O O Gd Al Al Gd O O O O O O Gd Al Al Gd O O O O O O Gd Al Al Gd O O O O O O Gd Al Al Gd O O O O O O Gd Al Al Gd O O O Nb Pd Pd Pd Nb Pd Pd Pd Nb Pd Pd Pd Nb Pd Pd Pd Nb Pd Pd Pd Nb Pd Pd Pd Nb Pd Pd Pd Nb Pd Pd Pd Nb Pd Pd Pd Nb Pd Pd Pd Nb Pd Pd Pd Nb Pd Pd Pd Nb Pd Pd Pd Nb Pd Pd Pd Nb Pd Pd Pd Nb Pd Pd Pd Nb Pd Pd Pd Nb Pd Pd Pd", "substrate_atoms": 140, "positions_from_the_learned_potential_A": [[1.69, 3.58, 7.0], [1.69, 0.13, 7.0], [5.28, 5.55, 7.54], [2.72, 1.85, 7.83], [0.14, 14.76, 7.97], [0.14, 3.75, 7.97], [2.41, 5.55, 7.8], [5.06, 1.85, 8.04], [3.75, 3.98, 8.93], [3.76, 7.12, 8.93], [1.06, 3.98, 9.52], [1.07, 7.12, 9.51], [2.49, 1.85, 10.05], [4.99, 5.55, 10.41], [2.64, 0.0, 10.48], [2.64, 3.7, 10.48], [0.23, 1.85, 10.54], [2.77, 5.55, 10.9], [4.16, 3.37, 11.56], [4.16, 0.33, 11.57], [1.55, 3.38, 12.01], [1.55, 0.32, 12.01], [0.08, 5.55, 12.67], [2.85, 1.85, 13.02], [0.0, 0.0, 13.07], [0.0, 3.7, 13.07], [2.42, 5.55, 13.12], [5.2, 1.85, 13.47], [3.77, 4.0, 14.19], [3.77, 7.1, 14.19], [1.13, 4.0, 14.56], [1.13, 7.1, 14.56], [2.56, 1.85, 15.28], [5.06, 5.55, 15.63], [2.64, 0.0, 15.68], [2.64, 3.7, 15.68], [0.22, 1.85, 15.73], [2.72, 5.55, 16.07], [4.15, 3.4, 16.8], [4.15, 0.3, 16.8], [1.51, 3.4, 17.17], [1.51, 0.3, 17.17], [0.08, 5.55, 17.89], [2.85, 1.85, 18.23], [0.0, 0.0, 18.28], [0.0, 3.7, 18.28], [2.42, 5.55, 18.33], [5.2, 1.85, 18.68], [3.73, 4.02, 19.34], [3.73, 7.1, 19.35], [1.12, 4.01, 19.82], [1.11, 7.1, 19.79], [2.54, 1.84, 20.49], [5.02, 5.55, 20.77], [2.69, 14.8, 20.93], [2.68, 3.7, 20.9], [0.29, 1.85, 20.93], [2.76, 5.57, 21.3], [4.3, 3.49, 21.8], [4.32, 0.2, 21.82], [1.66, 3.41, 22.53], [1.68, 0.28, 22.57], [0.2, 5.58, 23.03], [2.84, 1.88, 23.83], [0.02, 0.03, 23.36], [0.0, 3.69, 23.32], [2.4, 5.57, 23.53], [5.16, 1.87, 23.66], [3.84, 4.05, 24.38], [3.61, 7.2, 24.23], [1.69, 10.98, 7.0], [1.69, 7.53, 7.0], [5.28, 12.96, 7.54], [2.72, 9.26, 7.83], [0.14, 7.35, 7.97], [0.14, 11.15, 7.97], [2.41, 12.96, 7.8], [5.06, 9.25, 8.04], [3.75, 11.38, 8.93], [3.76, 14.53, 8.93], [1.06, 11.38, 9.52], [1.07, 14.52, 9.51], [2.49, 9.25, 10.05], [4.99, 12.95, 10.41], [2.64, 7.4, 10.48], [2.64, 11.1, 10.48], [0.23, 9.25, 10.54], [2.77, 12.95, 10.9], [4.16, 10.77, 11.56], [4.16, 7.73, 11.57], [1.55, 10.78, 12.01], [1.55, 7.72, 12.01], [0.08, 12.95, 12.67], [2.85, 9.25, 13.02], [0.0, 7.4, 13.07], [0.0, 11.1, 13.07], [2.42, 12.95, 13.12], [5.2, 9.25, 13.47], [3.77, 11.4, 14.19], [3.77, 14.51, 14.19], [1.13, 11.4, 14.56], [1.13, 14.51, 14.56], [2.56, 9.25, 15.28], [5.06, 12.95, 15.63], [2.64, 7.4, 15.68], [2.64, 11.1, 15.68], [0.22, 9.25, 15.73], [2.72, 12.95, 16.07], [4.15, 10.8, 16.8], [4.15, 7.7, 16.8], [1.51, 10.8, 17.17], [1.51, 7.7, 17.17], [0.08, 12.95, 17.89], [2.85, 9.25, 18.23], [0.0, 7.4, 18.28], [0.0, 11.1, 18.28], [2.42, 12.95, 18.33], [5.2, 9.25, 18.68], [3.74, 11.41, 19.37], [3.73, 14.48, 19.36], [1.11, 11.41, 19.81], [1.13, 14.49, 19.83], [2.5, 9.26, 20.47], [5.03, 12.96, 20.79], [2.63, 7.4, 20.86], [2.64, 11.12, 20.89], [0.25, 9.26, 20.87], [2.77, 12.93, 21.35], [4.19, 10.76, 21.9], [4.19, 7.76, 21.85], [1.53, 10.79, 22.48], [1.49, 7.73, 22.42], [0.2, 12.92, 23.1], [2.85, 9.2, 23.4], [5.19, 7.4, 23.38], [5.22, 11.08, 23.39], [2.46, 12.91, 23.61], [5.15, 9.24, 23.95], [3.73, 11.14, 24.45], [3.84, 14.56, 24.41], [1.62, 1.71, 37.55], [4.25, 1.69, 37.8], [0.29, 4.13, 37.71], [2.94, 4.12, 37.71], [4.26, 3.23, 35.51], [1.62, 3.27, 35.44], [2.94, 0.78, 35.43], [0.3, 0.78, 35.43], [1.62, 14.68, 33.16], [4.26, 14.68, 33.16], [0.3, 2.35, 33.16], [2.94, 2.35, 33.16], [4.26, 1.41, 30.92], [1.62, 1.43, 30.91], [2.92, 3.9, 30.88], [0.28, 3.9, 30.9], [1.55, 3.0, 28.63], [4.22, 2.98, 28.63], [0.28, 0.52, 28.64], [2.92, 0.45, 28.68], [4.19, 14.44, 26.37], [1.51, 14.44, 26.25], [2.84, 2.04, 26.55], [0.24, 2.07, 26.31], [1.62, 6.65, 37.55], [4.25, 6.62, 37.8], [0.29, 9.06, 37.71], [2.94, 9.06, 37.71], [4.26, 8.17, 35.51], [1.62, 8.21, 35.44], [2.94, 5.72, 35.43], [0.3, 5.72, 35.43], [1.62, 4.81, 33.16], [4.26, 4.81, 33.16], [0.3, 7.28, 33.16], [2.94, 7.28, 33.16], [4.25, 6.38, 30.86], [1.61, 6.35, 30.88], [2.94, 8.8, 30.87], [0.3, 8.82, 30.86], [1.65, 7.89, 28.54], [4.29, 7.93, 28.52], [0.27, 5.45, 28.62], [2.91, 5.43, 28.56], [4.18, 4.42, 26.3], [1.49, 4.51, 26.28], [3.02, 6.97, 26.32], [0.39, 7.02, 26.28], [1.62, 11.58, 37.55], [4.25, 11.56, 37.8], [0.29, 14.0, 37.71], [2.94, 13.99, 37.71], [4.26, 13.1, 35.51], [1.62, 13.14, 35.44], [2.94, 10.66, 35.43], [0.3, 10.65, 35.43], [1.62, 9.75, 33.16], [4.26, 9.75, 33.16], [0.3, 12.22, 33.16], [2.94, 12.22, 33.16], [4.27, 11.27, 30.9], [1.62, 11.28, 30.87], [2.94, 13.73, 30.91], [0.31, 13.75, 30.89], [1.65, 12.84, 28.58], [4.31, 12.84, 28.62], [0.34, 10.36, 28.56], [2.99, 10.38, 28.65], [4.5, 9.62, 26.06], [1.8, 9.46, 26.33], [2.96, 12.02, 26.44], [0.36, 12.0, 26.31]], "relaxed_positions_A": [[1.69, 3.58, 7.0], [1.69, 0.13, 7.0], [5.28, 5.55, 7.54], [2.72, 1.85, 7.83], [0.14, 14.76, 7.97], [0.14, 3.75, 7.97], [2.41, 5.55, 7.8], [5.06, 1.85, 8.04], [3.75, 3.98, 8.93], [3.76, 7.12, 8.93], [1.06, 3.98, 9.52], [1.07, 7.12, 9.51], [2.49, 1.85, 10.05], [4.99, 5.55, 10.41], [2.64, 0.0, 10.48], [2.64, 3.7, 10.48], [0.23, 1.85, 10.54], [2.77, 5.55, 10.9], [4.16, 3.37, 11.56], [4.16, 0.33, 11.57], [1.55, 3.38, 12.01], [1.55, 0.32, 12.01], [0.08, 5.55, 12.67], [2.85, 1.85, 13.02], [0.0, 0.0, 13.07], [0.0, 3.7, 13.07], [2.42, 5.55, 13.12], [5.2, 1.85, 13.47], [3.77, 4.0, 14.19], [3.77, 7.1, 14.19], [1.13, 4.0, 14.56], [1.13, 7.1, 14.56], [2.56, 1.85, 15.28], [5.06, 5.55, 15.63], [2.64, 0.0, 15.68], [2.64, 3.7, 15.68], [0.22, 1.85, 15.73], [2.72, 5.55, 16.07], [4.15, 3.4, 16.8], [4.15, 0.3, 16.8], [1.51, 3.4, 17.17], [1.51, 0.3, 17.17], [0.08, 5.55, 17.89], [2.85, 1.85, 18.23], [0.0, 0.0, 18.28], [0.0, 3.7, 18.28], [2.42, 5.55, 18.33], [5.2, 1.85, 18.68], [3.75, 4.0, 19.37], [3.75, 7.12, 19.37], [1.13, 3.98, 19.8], [1.13, 7.12, 19.77], [2.57, 1.84, 20.53], [5.05, 5.56, 20.81], [2.68, 14.8, 20.94], [2.67, 3.69, 20.91], [0.26, 1.85, 20.95], [2.72, 5.57, 21.26], [4.24, 3.5, 21.88], [4.27, 0.19, 21.89], [1.62, 3.42, 22.51], [1.64, 0.26, 22.56], [0.18, 5.57, 23.1], [2.83, 1.88, 23.79], [0.01, 0.03, 23.41], [-0.01, 3.69, 23.38], [2.43, 5.56, 23.53], [5.18, 1.87, 23.72], [3.86, 4.04, 24.47], [3.64, 7.2, 24.29], [1.69, 10.98, 7.0], [1.69, 7.53, 7.0], [5.28, 12.96, 7.54], [2.72, 9.26, 7.83], [0.14, 7.35, 7.97], [0.14, 11.15, 7.97], [2.41, 12.96, 7.8], [5.06, 9.25, 8.04], [3.75, 11.38, 8.93], [3.76, 14.53, 8.93], [1.06, 11.38, 9.52], [1.07, 14.52, 9.51], [2.49, 9.25, 10.05], [4.99, 12.95, 10.41], [2.64, 7.4, 10.48], [2.64, 11.1, 10.48], [0.23, 9.25, 10.54], [2.77, 12.95, 10.9], [4.16, 10.77, 11.56], [4.16, 7.73, 11.57], [1.55, 10.78, 12.01], [1.55, 7.72, 12.01], [0.08, 12.95, 12.67], [2.85, 9.25, 13.02], [0.0, 7.4, 13.07], [0.0, 11.1, 13.07], [2.42, 12.95, 13.12], [5.2, 9.25, 13.47], [3.77, 11.4, 14.19], [3.77, 14.51, 14.19], [1.13, 11.4, 14.56], [1.13, 14.51, 14.56], [2.56, 9.25, 15.28], [5.06, 12.95, 15.63], [2.64, 7.4, 15.68], [2.64, 11.1, 15.68], [0.22, 9.25, 15.73], [2.72, 12.95, 16.07], [4.15, 10.8, 16.8], [4.15, 7.7, 16.8], [1.51, 10.8, 17.17], [1.51, 7.7, 17.17], [0.08, 12.95, 17.89], [2.85, 9.25, 18.23], [0.0, 7.4, 18.28], [0.0, 11.1, 18.28], [2.42, 12.95, 18.33], [5.2, 9.25, 18.68], [3.76, 11.4, 19.39], [3.76, 14.49, 19.38], [1.13, 11.39, 19.79], [1.14, 14.52, 19.82], [2.52, 9.26, 20.51], [5.05, 12.96, 20.84], [2.63, 7.41, 20.88], [2.64, 11.11, 20.9], [0.23, 9.26, 20.9], [2.72, 12.94, 21.32], [4.16, 10.81, 21.95], [4.17, 7.71, 21.89], [1.51, 10.81, 22.48], [1.48, 7.69, 22.42], [0.16, 12.92, 23.17], [2.78, 9.2, 23.54], [5.18, 7.41, 23.41], [5.2, 11.07, 23.42], [2.49, 12.9, 23.64], [5.18, 9.23, 23.96], [3.76, 11.14, 24.53], [3.84, 14.58, 24.5], [1.64, 1.71, 37.62], [4.28, 1.69, 37.87], [0.31, 4.12, 37.77], [2.97, 4.12, 37.77], [4.28, 3.23, 35.58], [1.64, 3.27, 35.5], [2.96, 0.78, 35.49], [0.32, 0.78, 35.49], [1.64, 14.68, 33.22], [4.28, 14.68, 33.22], [0.32, 2.34, 33.22], [2.96, 2.34, 33.22], [4.28, 1.41, 30.99], [1.64, 1.45, 30.94], [2.95, 3.91, 30.94], [0.31, 3.9, 30.95], [1.58, 3.05, 28.66], [4.25, 2.99, 28.68], [0.31, 0.54, 28.68], [2.95, 0.46, 28.71], [4.25, 14.44, 26.44], [1.54, 14.46, 26.24], [2.87, 2.07, 26.57], [0.27, 2.1, 26.39], [1.64, 6.65, 37.62], [4.28, 6.62, 37.87], [0.31, 9.06, 37.77], [2.97, 9.06, 37.77], [4.28, 8.17, 35.58], [1.64, 8.21, 35.5], [2.96, 5.72, 35.49], [0.32, 5.72, 35.49], [1.64, 4.81, 33.22], [4.28, 4.81, 33.22], [0.32, 7.28, 33.22], [2.96, 7.28, 33.22], [4.27, 6.38, 30.94], [1.63, 6.37, 30.94], [2.96, 8.81, 30.94], [0.32, 8.83, 30.93], [1.67, 7.93, 28.59], [4.31, 7.95, 28.61], [0.29, 5.47, 28.67], [2.94, 5.46, 28.63], [4.21, 4.48, 26.37], [1.52, 4.53, 26.31], [3.04, 6.99, 26.39], [0.4, 7.08, 26.36], [1.64, 11.58, 37.62], [4.28, 11.56, 37.87], [0.31, 13.99, 37.77], [2.97, 13.99, 37.77], [4.28, 13.1, 35.58], [1.64, 13.14, 35.5], [2.96, 10.65, 35.49], [0.32, 10.65, 35.49], [1.64, 9.75, 33.22], [4.28, 9.75, 33.22], [0.32, 12.21, 33.22], [2.96, 12.21, 33.22], [4.28, 11.28, 30.97], [1.63, 11.29, 30.91], [2.97, 13.75, 30.96], [0.33, 13.78, 30.96], [1.67, 12.88, 28.62], [4.35, 12.84, 28.72], [0.36, 10.37, 28.6], [3.02, 10.4, 28.71], [4.49, 9.62, 26.15], [1.81, 9.5, 26.4], [2.97, 12.04, 26.51], [0.36, 12.02, 26.39]], "largest_force_eV_per_A": 0.121}, "notes_on_the_results": {"warnings": ["Relaxation hadn't settled in the joined cell (0.12 eV/Å)."]}, "run_times": ["structure search with the learned potential PET-MAD and D3 (212 atoms): 616 s on 16 vCPUs (AMD EPYC).", "r²SCAN+rVV10 potentials and edges of a bulk crystal in our DFT code (20 atoms): 5 s on 16 vCPUs (AMD EPYC).", "HSE06 band edges of a bulk crystal in our DFT code (20 atoms): 28 s on 16 vCPUs (AMD EPYC).", "r²SCAN+rVV10 relaxation of a slab in our DFT code, 7 runs (140 to 212 atoms): 1,674 to 8,141 s each on 16 vCPUs (AMD EPYC, Intel Xeon).", "r²SCAN+rVV10 single point of a slab in our DFT code, 4 runs (140 to 212 atoms): 155 to 3,313 s each on 16 vCPUs (AMD EPYC, Intel Xeon).", "r²SCAN+rVV10 relaxation of a slab in our DFT code (72 atoms): 142 s on 16 vCPUs (AMD EPYC).", "r²SCAN+rVV10 single point of a slab in our DFT code (72 atoms): 86 s on 16 vCPUs (AMD EPYC)."]}